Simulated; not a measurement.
{"series": "Local modes of v_O–H_i(-1) across hosts", "what_changes": "the host", "about": "These values are gathered from the members' own records, and the series may have further members that aren't given here. A pair of members is compared in the methods that have both. The methods disagree on it if two put it in opposite orders, each by more than any stated margin, and it's otherwise too close to tell if one is within that margin. Signs are counted likewise. A percentage is null where the mean size is within the margin. Agreement between methods doesn't show that they're right.", "quantities": [{"quantity": "the harmonic wavenumber of the highest local vibrational mode of the defect's light atoms and their neighbours, in cm⁻¹", "methods_and_checks": ["Plane-wave PAW DFT in VASP, by finite displacements, in cells of 64 to 224 sites. Each method relaxes the defect itself, on one fixed lattice. A mode counts as local only outside the host's phonon bands, so a defect with none may still vibrate faster than one whose mode lies in a gap between them. Another method's value is for the mode that is highest in r²SCAN, though it may not be that method's own highest. It's r²SCAN's value times their ratio, which may be from a smaller cell or fewer k-points. A small v is a vacancy. For modes of H, r²SCAN passed a check against 43 measured lines, mostly stretches, in Si, Ge, III–V and II–VI compounds and oxides. Taking the anharmonic fundamental where one is given, it was 3.3% off on average and 12% at worst, and its changes between defects in one host were 15% off, with the right sign in all 61 that were over 3%. Ten of those stretches have only a harmonic value, which was 5% too high on average. With the same anharmonic shifts, HSE06 was about 4% off (mostly too high), PBEsol 6% (mostly too low) and RPBE 3%."], "members": [{"member": "Hf₀.₅Zr₀.₅O₂ in hafnia's polar orthorhombic form, with Hf and Zr in alternate (001) planes", "note": "In r²SCAN it lies 104% above the host's phonon bands. The light atom with the largest share is H (99%), which is nearest to Hf at 1.98 Å and Zr at 2.08 Å.", "r²SCAN": 1597.0, "HSE06": 1588.0, "PBEsol": 1549.0, "RPBE": 1608.0}, {"member": "bixbyite Sc₂O₃", "note": "In r²SCAN it lies 116% above the host's phonon bands. The light atom with the largest share is H (99%), which is nearest to Sc at 1.98 Å and Sc at 2.01 Å.", "r²SCAN": 1517.0, "HSE06": 1502.0, "PBEsol": 1403.0, "RPBE": 1510.0}, {"member": "bixbyite Y₂O₃", "note": "In r²SCAN it lies 84% above the host's phonon bands. The light atom with the largest share is H (98%), which is nearest to Y at 2.28 Å and Y at 2.30 Å.", "r²SCAN": 1137.0, "HSE06": 1134.0, "PBEsol": 1087.0, "RPBE": 1113.0}, {"member": "cuprite Cu₂O", "note": "In r²SCAN it lies 88% above the host's phonon bands. The light atom with the largest share is H (98%), which is nearest to Cu at 1.71 Å and Cu at 1.71 Å.", "r²SCAN": 1217.0, "HSE06": 1289.0, "PBEsol": 1185.0, "RPBE": 1196.0}, {"member": "hafnon, HfSiO₄", "note": "In r²SCAN it lies 37% above the host's phonon bands. The light atom with the largest share is H (98%), which is nearest to Hf at 1.92 Å and Hf at 2.02 Å.", "r²SCAN": 1529.0, "HSE06": 1560.0, "PBEsol": 1442.0, "RPBE": 1502.0}, {"member": "monoclinic HfO₂", "note": "In r²SCAN it lies 81% above the host's phonon bands. The light atom with the largest share is H (99%), which is nearest to Hf at 1.97 Å and Hf at 2.11 Å.", "r²SCAN": 1485.0, "HSE06": 1470.0, "PBEsol": 1417.0, "RPBE": 1469.0}, {"member": "monoclinic ZrO₂", "note": "In r²SCAN it lies 79% above the host's phonon bands. The light atom with the largest share is H (98%), which is nearest to Zr at 1.99 Å and Zr at 2.14 Å. Its form may be metastable in r²SCAN.", "r²SCAN": 1447.0, "PBEsol": 1385.0}, {"member": "orthorhombic Si₂N₂O", "note": "In r²SCAN it lies 54% above the host's phonon bands. The light atom with the largest share is H (97%), which is nearest to Si at 1.55 Å.", "r²SCAN": 1863.0, "HSE06": 1875.0, "PBEsol": 1778.0, "RPBE": 1875.0}, {"member": "polar orthorhombic HfO₂", "note": "In r²SCAN it lies 112% above the host's phonon bands. The light atom with the largest share is H (99%), which is nearest to Hf at 1.94 Å and Hf at 1.94 Å.", "r²SCAN": 1671.0, "HSE06": 1653.0, "PBEsol": 1642.0, "RPBE": 1669.0}, {"member": "quartz-type GeO₂", "note": "In r²SCAN it lies 274% above the host's phonon bands. The light atom with the largest share is H (94%), which is nearest to O at 0.97 Å. Its form may be metastable in r²SCAN.", "r²SCAN": 3681.0, "HSE06": 3762.0, "PBEsol": 3518.0, "RPBE": 3596.0}, {"member": "wurtzite BeO", "note": "In r²SCAN it lies 119% above the host's phonon bands. The light atom with the largest share is H (97%), which is nearest to Be at 1.36 Å and Be at 1.36 Å.", "r²SCAN": 2381.0, "HSE06": 2379.0, "PBEsol": 2306.0, "RPBE": 2348.0}, {"member": "zircon, ZrSiO₄", "note": "In r²SCAN it lies 34% above the host's phonon bands. The light atom with the largest share is H (97%), which is nearest to Zr at 1.93 Å and Zr at 2.06 Å.", "r²SCAN": 1484.0, "HSE06": 1515.0, "PBEsol": 1393.0, "RPBE": 1455.0}, {"member": "α-Al₂O₃", "note": "In r²SCAN it lies 156% above the host's phonon bands. The light atom with the largest share is H (98%), which is nearest to Al at 1.53 Å and Al at 1.77 Å.", "r²SCAN": 2245.0, "HSE06": 2236.0, "PBEsol": 2068.0, "RPBE": 2138.0}, {"member": "α-quartz SiO₂", "note": "In r²SCAN it lies 61% above the host's phonon bands. The light atom with the largest share is H (97%), which is nearest to Si at 1.53 Å.", "r²SCAN": 1980.0, "HSE06": 1998.0, "PBEsol": 1909.0, "RPBE": 1986.0}, {"member": "θ-Al₂O₃", "note": "In r²SCAN it lies 125% above the host's phonon bands. The light atom with the largest share is H (98%), which is nearest to Al at 1.59 Å and Al at 1.59 Å.", "r²SCAN": 2150.0, "HSE06": 2110.0, "PBEsol": 2038.0, "RPBE": 2107.0}], "agreement": {"margin": 10.0, "all methods": {"on_each_member's_sign": {"agree": 15, "disagree": 0}, "on_each_pair's_order": {"agree": 100, "disagree": 3, "too_close_to_tell": 2}}, "PBEsol against r²SCAN": {"on_each_member's_sign": {"agree": 15, "disagree": 0}, "on_each_pair's_order": {"agree": 101, "disagree": 1, "too_close_to_tell": 3}, "mean_difference": -84.3, "mean_absolute_difference_as_percent_of_the_mean_size": 4.6, "mean_absolute_difference_in_changes_between_members_as_percent_of_their_mean_size": 7.5}, "HSE06 against r²SCAN": {"on_each_member's_sign": {"agree": 14, "disagree": 0}, "on_each_pair's_order": {"agree": 89, "disagree": 1, "too_close_to_tell": 1}, "mean_difference": 9.57, "mean_absolute_difference_as_percent_of_the_mean_size": 1.4, "mean_absolute_difference_in_changes_between_members_as_percent_of_their_mean_size": 5.8}, "RPBE against r²SCAN": {"on_each_member's_sign": {"agree": 14, "disagree": 0}, "on_each_pair's_order": {"agree": 89, "disagree": 0, "too_close_to_tell": 2}, "mean_difference": -26.1, "mean_absolute_difference_as_percent_of_the_mean_size": 1.6, "mean_absolute_difference_in_changes_between_members_as_percent_of_their_mean_size": 5.6}}}]}